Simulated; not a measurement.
{"reaction": "MoCl4 + Zn(C2H5)2 → Mo(C2H5)Cl3 + Zn(C2H5)Cl", "what": "Exchange of ligands in the gas: Cl on Mo changes places with C2H5 on the Zn of Zn(C2H5)2.", "about": "One reaction of two uncharged molecules in the gas. The first is a precursor for atomic layer or chemical vapour deposition, a fragment of one or the product of its earlier exchanges, and the other a co-reactant, etchant, by-product or radical that it may meet. Such reactions run where doses overlap, and are only analogues of those on a surface. The reaction was listed by rule, so the same pair may react faster in another way, and its molecules may never have been made. Each is taken as a monomer, though some, such as BH3 and many of Al's, dimerise. Formulas show which atoms are joined, and no multiple bonds.", "method": {"program": "PySCF 2.15.1, in Gaussian basis sets with density fitting. Elements beyond Kr have scalar-relativistic core potentials, and lighter ones no relativity.", "search": "The learned potential OrbMol-v2 searched each molecule's shapes, conformers and spins. It sought the path from random guesses with the bonds half made, and by drawing the free molecules together, and followed each saddle down on both sides. Isomers of one complex are taken to interconvert freely.", "structures": "The lowest few forms of each molecule and the lowest path's saddles were relaxed in ωB97X-D3(BJ), in def2-TZVP with def2-SVP on C and H. So were that path's intermediates, and the reactants' complex and the deepest one where the potential binds them by over 34 kJ/mol, in one whole spin. That functional also gave the harmonic vibrations (by finite differences), the dipoles, the Mayer bond orders and the Hirshfeld charges, whose free atoms are spherical, spin-restricted Hartree–Fock ones.", "energies": "Single points on those structures in def2-TZVPD, with no counterpoise correction. ωB97M-V is the main method, and each molecule has the spin that is lowest in it. Open shells are unrestricted, and so is a singlet saddle, pair's complex or molecule with a partly filled d shell, where ωB97X-D3(BJ) finds that lower. Those states were tested for stability only in that functional, from which the others start. The d⁰ molecules of Cr, Ru and Os were tested too, unless a doubt says otherwise, but are taken as open shells only where all four functionals prefer that by 8 kJ/mol or more, since exact exchange favours it. Other singlet molecules are restricted and untested. r²SCAN has no exact exchange, and usually puts barriers too low. Spin–orbit coupling is left out, but for the levels of free O, OH and halogen atoms, which are from separate first-order PBE0 runs in our DFT code.", "CCSD(T)": "On restricted Hartree–Fock orbitals with a frozen core, in def2-TZVPP, plus MP2's change on going to def2-QZVPP. It isn't extrapolated to a complete basis. Transition metals' outer s and p shells, and the d shells of Ga to Br and In to I, are correlated in these valence bases with no counterpoise correction, which overbinds their saddles and complexes (by up to 26 kJ/mol, or 39%, in a few tests in MP2).", "thermal_terms": "Ideal gases at 1 bar, of rigid rotors with unscaled harmonic vibrations, each in one conformer. The entropy of modes under about 100 cm⁻¹ is damped by Grimme's formula. All the methods share these terms.", "rates": "Transition-state theory from the free reactants over each saddle, with Eckart's tunnelling. That is in series with their meeting, as hard spheres 5 Å across, and with the products' parting, by detailed balance with such a meeting (or for a single product, with its falling apart at kT/h). They're forward rates, in the limit of high pressure, with any complex in a steady state. An error of 10 kJ/mol changes one eightfold at 300 °C. The shared entropies' error can be tenfold too, and isn't in the spread."}, "known_errors": ["Against measurements on small molecules, ωB97M-V missed three of our five marks. Its reaction enthalpies are off by 7 kJ/mol on average (8%) in 27 cases with no transition metal, which passed, and by 20 (24%) in 14 with one, which missed. Its 16 rates of abstraction are off threefold on average, which passed. Its 12 other rates are off twentyfold, and their changes between like cases by 106%, which missed. The worst are its only two of transition metals: Ti(NMe2)4 with NH3 is ten million times too slow, for no known reason, and Fe(CO)4 with H2, which changes spin, 20,000 times too fast. Its 20 activation energies are off by 7 kJ/mol (42%), which missed. In that order CCSD(T), which lacks that Ti case, is off by 6%, 16%, elevenfold, eightfold and 21%. Four more cases have no calculated rate. Nearly all the rates are of silanes and germanes, and none is of Mo, W, Ru, Rh or Ir, nor of an exchange between centres, a silylation, an addition to an oxo or a transfer of O.", "In 47 random cases with a rate, most of them small, a separate search from other random starts gave one over ten times higher in 1 (2%), by 300,000 times, and over ten times lower in 2.", "DFT refines only the potential's lowest saddle for a stage, unless that fails. "], "molecules": {"MoCl4": {"spin": "triplet", "other_spins_over_it_kJ_mol": {"singlet, as one determinant that mixes spins (⟨S²⟩ is 1.00 in ωB97M-V), so the pure spin's gap can be twice this": {"ωB97M-V": 33.9, "PW6B95-D3(BJ)": 32.3, "PBE0-D3(BJ)": 35.2, "r²SCAN-D4": 42.2}}, "reacting_bonds": ["Mo–Cl 2.22 Å, order 1.12"], "charges_e": ["Mo +0.61"], "dipole_D": 0.01, "symmetry_number": 12}, "Zn(C2H5)2": {"spin": "singlet", "reacting_bonds": ["Zn–C 1.96 Å, order 0.97"], "charges_e": ["Zn +0.48"], "dipole_D": 0.13, "symmetry_number": 2}, "Mo(C2H5)Cl3": {"spin": "triplet", "other_spins_over_it_kJ_mol": {"singlet, as one determinant that mixes spins (⟨S²⟩ is 0.99 in ωB97M-V), so the pure spin's gap can be twice this": {"ωB97M-V": 40.3, "PW6B95-D3(BJ)": 37.8, "PBE0-D3(BJ)": 43.7, "r²SCAN-D4": 52.5}}, "reacting_bonds": ["Mo–C 2.06 Å, order 1.10"], "charges_e": ["Mo +0.61"], "dipole_D": 2.13, "symmetry_number": 1}, "Zn(C2H5)Cl": {"spin": "singlet", "reacting_bonds": ["Zn–Cl 2.11 Å, order 1.02"], "charges_e": ["Zn +0.50"], "dipole_D": 2.61, "symmetry_number": 1}}, "reaction_enthalpy_at_298_K_kJ_mol": {"ωB97M-V": -70.0, "PW6B95-D3(BJ)": -65.4, "PBE0-D3(BJ)": -67.9, "r²SCAN-D4": -63.2, "CCSD(T)": -66.7, "range": "6.8 kJ/mol, 10% of their mean size", "signs": "agree"}, "of_which_zero_point_kJ_mol": 0.4, "reaction_entropy_at_298_K_J_mol_K": 11.8, "ωB97M-V_reaction_free_energy_at_1_bar_kJ_mol": {"100 °C": -74.6, "200 °C": -75.9, "300 °C": -77.4, "400 °C": -78.8}, "paths": [{"whole_spin": "triplet", "tries": 176, "path": "The lowest found. A lower one may exist.", "stages": [{"saddle_between": "the reactants' complex and the products' complex, by descents in DFT", "imaginary_mode_cm-1": "87i", "enthalpy_over_the_free_reactants_at_298_K_kJ_mol": {"ωB97M-V": -12.6, "PW6B95-D3(BJ)": -17.9, "PBE0-D3(BJ)": -13.5, "r²SCAN-D4": -11.4, "range": "6.5 kJ/mol, 47% of their mean size", "signs": "agree"}, "of_which_zero_point_kJ_mol": 4.5, "entropy_at_298_K_J_mol_K": -189.9, "parting": ["Mo–Cl 2.39 Å, order 0.74", "Zn–C 2.21 Å, order 0.35"], "forming": ["Mo–C 2.28 Å, order 0.72", "Zn–Cl 2.34 Å, order 0.53"], "other_bonds_between_the_two": ["Mo–Zn 2.75 Å, order 0.17"], "charge_on_the_first_reactants_atoms_e": -0.16, "spin_on_them": 1.91, "structure_Å": "Mo 0.00 0.00 0.00; Cl 2.01 0.65 -0.77; Cl -0.59 -1.78 1.31; Cl -1.32 -0.85 -1.66; Cl -1.15 2.07 -0.31; Zn -1.58 1.29 1.86; C 0.58 0.82 2.05; H 0.15 0.42 2.99; H 1.46 0.17 1.93; C 1.01 2.28 2.21; H 1.48 2.66 1.29; H 0.17 2.96 2.43; H 1.73 2.39 3.04; C -2.93 1.29 3.26; H -3.86 0.87 2.83; H -3.16 2.33 3.53; C -2.50 0.49 4.49; H -3.28 0.48 5.27; H -2.28 -0.56 4.24; H -1.59 0.91 4.96"}], "lowest_complexes_found": [{"what": "the products' complex", "enthalpy_over_the_free_reactants_at_298_K_kJ_mol": {"ωB97M-V": -144.9, "PW6B95-D3(BJ)": -140.8, "PBE0-D3(BJ)": -134.5, "r²SCAN-D4": -129.7, "range": "15.2 kJ/mol, 11% of their mean size", "signs": "agree"}, "entropy_at_298_K_J_mol_K": -180.7, "parting": ["Mo–Cl 2.52 Å, order 0.56", "Zn–C 4.63 Å, order 0.00"], "forming": ["Mo–C 2.07 Å, order 1.07", "Zn–Cl 2.31 Å, order 0.54"], "other_bonds_between_the_two": ["Mo–C 2.47 Å, order 0.24", "Mo–H 2.06 Å, order 0.20", "Cl–Zn 2.55 Å, order 0.26", "Cl–Zn 2.58 Å, order 0.26"], "charge_on_the_first_reactants_atoms_e": -0.24, "spin_on_them": 1.96}, {"what": "the reactants' complex", "enthalpy_over_the_free_reactants_at_298_K_kJ_mol": {"ωB97M-V": -34.9, "PW6B95-D3(BJ)": -38.4, "PBE0-D3(BJ)": -35.7, "r²SCAN-D4": -32.7, "range": "5.7 kJ/mol, 16% of their mean size", "signs": "agree"}, "entropy_at_298_K_J_mol_K": -172.5, "parting": ["Mo–Cl 2.27 Å, order 1.01", "Zn–C 2.07 Å, order 0.62"], "forming": ["Mo–C 2.45 Å, order 0.44", "Zn–Cl 2.69 Å, order 0.15"], "other_bonds_between_the_two": ["Mo–Zn 2.76 Å, order 0.16", "Cl–Zn 2.71 Å, order 0.16"], "charge_on_the_first_reactants_atoms_e": -0.07, "spin_on_them": 1.93}]}], "rates": {"°C": [100, 200, 300, 400], "log10_rate_constant_cm3_per_molecule_and_s": {"ωB97M-V": [-14.6, -14.8, -14.9, -14.9], "PW6B95-D3(BJ)": [-13.9, -14.2, -14.4, -14.5], "PBE0-D3(BJ)": [-14.5, -14.7, -14.8, -14.8], "r²SCAN-D4": [-14.8, -14.9, -15.0, -15.0], "range": [0.9, 0.7, 0.6, 0.5]}, "ωB97M-V_log10_chance_per_collision": [-5.0, -5.2, -5.3, -5.4], "ωB97M-V_limited_at_300_°C_by": "a saddle", "ωB97M-V_tunnelling_factor_at_the_highest_saddle": [1.0, 1.0, 1.0, 1.0]}, "doubts": ["Some of these results are doubtful; see the notes after them."], "notes_on_the_results": {"doubts": ["DFT didn't confirm the potential's lowest saddle for a stage of the triplet path, so the one given is from its next, which was up to 39 kJ/mol higher.", "Its highest saddle lies below the free reactants in electronic energy, where transition-state theory overstates the rate. No barrier was sought on the way into the complex before it."]}, "run_times": ["search over shapes, conformers and spins, with the learned potential OrbMol-v2, 4 runs (5 to 15 atoms): 18 to 30 s each on 4 vCPUs (AMD EPYC).", "ωB97X-D3(BJ) relaxations and vibrations, and single points in four functionals, in PySCF (5 atoms): 1,090 s on 16 vCPUs (AMD EPYC).", "ωB97X-D3(BJ) relaxations and vibrations, and single points in four functionals, in PySCF, 2 runs (11 to 15 atoms): 303 to 1,506 s each on 8 vCPUs (AMD EPYC).", "ωB97X-D3(BJ) relaxations and vibrations, and single points in four functionals, in PySCF (9 atoms): 205 s on 4 vCPUs (AMD EPYC).", "search for a reaction's path, with the learned potential OrbMol-v2, 2 runs (20 atoms): 472 to 772 s each on 16 vCPUs (Intel Xeon).", "ωB97X-D3(BJ) saddle search and vibrations, and single points in four functionals, in PySCF (20 atoms): 13,411 s on 16 vCPUs (AMD EPYC).", "ωB97X-D3(BJ) descents from a saddle, in PySCF (20 atoms): 6,684 s on 16 vCPUs (Intel Xeon).", "ωB97X-D3(BJ) relaxation of a complex, its vibrations, and single points in four functionals, in PySCF, 2 runs (20 atoms): 4,033 to 4,559 s each on 16 vCPUs (AMD EPYC).", "CCSD(T) in a triple-zeta basis, and MP2 in that and a quadruple-zeta one, in PySCF, 2 runs (5 to 15 atoms): 1,144 to 1,568 s each on 16 vCPUs (AMD EPYC, Intel Xeon).", "CCSD(T) in a triple-zeta basis, and MP2 in that and a quadruple-zeta one, in PySCF (11 atoms): 6,628 s on 32 vCPUs (AMD EPYC).", "CCSD(T) in a triple-zeta basis, and MP2 in that and a quadruple-zeta one, in PySCF (9 atoms): 350 s on 8 vCPUs (AMD EPYC)."]}